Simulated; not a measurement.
{"property": "local vibrational modes of a defect", "host": "α-Al₂O₃", "formula": "Al2O3", "defect": "C on a site of Al paired with C on a site of Al", "symbol": "C_Al–C_Al", "charge": "-2", "space_group_of_the_host": "R-3c", "series": ["Local modes of C on a site of Al paired with another defect, in α-Al₂O₃", "Local modes of C_Al–C_Al in α-Al₂O₃, by charge", "Local modes of C_Al–C_Al(-2) across hosts"], "method": "Every value is calculated by DFT, and not measured, in the plane-wave PAW program VASP 6.6.1, and is in the meta-GGA r²SCAN unless it's under another method's name. The cell has 80 sites, on the lattice of r²SCAN in our DFT code, with one mean-value k-point, a cutoff of 500 eV and the PAW files Al, C_GW_new and O_GW_new. Its charge has a uniform background, and its forces no correction for that. Each run began with a rough one in PBEsol, from neutral atoms, whose mismatch in charge can set off a BRMIX warning there. The form and spin that it starts from were the lowest at this charge in HSE06, in a search of many sites, shapes and spins in our DFT code, on an earlier build, in which this charge is stable for some Fermi levels. That leaves out states whose carrier spreads into the host's bands. Such a search misses a lower form in about 4% of cases. r²SCAN relaxed that start, and moved each light atom (C#2 and C#1) by ±0.02 Å along three axes. The other force constants began as the perfect supercell's in r²SCAN, with guessed springs for new bonds. Those that a local mode needs were then calculated, by further moves along it, until at least 95% of it lay along calculated moves. That analysis is by our own code. To compare methods, the screened hybrid HSE06 and the GGAs PBEsol and RPBE were each set to relax the defect in that cell, and to move it there along the highest of those modes, up to three (only the highest of a degenerate set), allowing for a small change in their shape. All keep that one lattice. Each method's own would change its values. There is no dispersion term, spin–orbit coupling, temperature or zero-point expansion of the lattice.", "lab_check": "For modes of heavier atoms, r²SCAN passed a check against 45 measured lines in semiconductors, with none in an oxide. It found no mode for one. Its harmonic values of the rest were 2.0% off on average and 9% at worst, and its changes between defects in one host were 8% off, with the right sign in 269 of the 270 that were over 3%. HSE06 was about 2% off, and PBEsol and RPBE 3 to 4% too low. Over both H and heavier atoms, 45 isotope shifts were 4.6% off. Most of the measured lines were read in abstracts, reviews and tables, and no mode in a gap of the host's bands was among them.", "known_error": "In 95 defects in oxides, nitrides and other crystals with wide gaps, a cell of about twice this size changed local modes by 0.5% on average and 2.6% at most, but for one that relaxed otherwise. A 2×2×2 k-mesh changed those of about 120 defects by 0.2% on average and 3% at most. Harder PAW files at 950 eV changed 115 defects' modes by 0.5% on average and 7% at most. Moving every atom changed three defects' by at most 0.2%. A mode near a band's edge can count as local in one cell and not in another, and one can be missed if it's weakly localised, above all in a gap, or if it lies mostly on a displaced neighbour. Under 1,000 cm⁻¹ HSE06's values, which come from its forces, are now and then rough. ", "definitions": "A local mode here lies outside the perfect crystal's phonon bands (over 1% above their top, or in a gap and 2.5% clear of them), and has at least 30% of its kinetic energy on the light atoms and their neighbours. The defect's other atoms may have modes of their own, which are given apart, and only where they were calculated and lie over 2% above the bands. The point group is that of the atoms within about 3 Å of the defect, to 0.05 Å. Modes that it makes degenerate are given as one, at their mean, since the cell's shape and its k-points can split them, and can lower the point group too. Wavenumbers are harmonic unless they're called anharmonic, and are for each element's commonest isotope. Whether a mode shows in infrared absorption or Raman scattering isn't calculated. A light atom's force constants and own wavenumbers are with every other atom held, along its three principal axes, and aren't lines of a spectrum. Its quartiles are those of the wavenumbers among which its kinetic energy along that axis is shared once all atoms move. Inside the host's bands these are rough, since they rest mostly on the perfect crystal's force constants, and are no sharp lines. A small v is a vacancy.", "structure_in_r²SCAN": {"shape": "One C lies between the sites, with 1 C at 1.31 Å and 2 O at 1.31 to 1.42 Å. One C lies between the sites, with 1 C at 1.31 Å and 2 O at 1.31 to 1.42 Å. A 6-fold site of Al is empty, 1.79 Å from the C and 1.24 Å from the C. A 6-fold site of Al is empty, 1.24 Å from the C and 1.79 Å from the C. The two empty sites are 2.79 Å apart. Those two atoms are 1.31 Å apart.", "point_group": "Ci", "atoms_Å": {"C#1": "0.000 0.000 0.000", "C#2": "1.147 0.548 -0.295", "O#3": "-0.457 0.288 1.193", "O#4": "1.604 0.260 -1.487", "O#5": "-0.749 -0.745 -0.946", "O#6": "1.896 1.293 0.651", "Al#7": "-2.040 0.234 1.892", "Al#8": "3.187 0.314 -2.187"}, "largest_force_left_eV/Å": 0.004}, "electrons_in_r²SCAN": {"net_spin_μB": 0, "least_gap_within_one_spin_at_the_k_point_eV": 4.76, "energies_of_other_net_spins_above_it_unrelaxed_eV": {"2 μB": 3.86}}, "top_of_the_host's_phonon_bands_in_r²SCAN": "877 cm⁻¹, from the force constants of a perfect cell of 190 sites. Those lack the long-range field of the longest longitudinal optical waves, which may lie higher, or in a gap. Without that field a gap among the optical bands can also close, and a mode in it then isn't listed.", "local_modes": [{"r²SCAN_wavenumber_cm⁻¹": 1930, "degeneracy": 1, "lies": "120% above the host's phonon bands", "motion": "It's shared by C#1 and C#2.", "shares_of_its_kinetic_energy": {"C#1": 0.47, "C#2": 0.47, "O#3": 0.02, "O#4": 0.02}, "moves_for_a_longest_of_1": {"C#1": "-0.88 -0.32 0.35", "C#2": "0.88 0.32 -0.35", "O#3": "0.11 -0.02 -0.15", "O#4": "-0.11 0.02 0.15", "O#5": "0.06 0.03 0.02", "O#6": "-0.06 -0.03 -0.02"}, "changes_of_bonds_with_those_moves": {"C#1–C#2": 1.97, "C#2–O#4": -0.74, "C#2–O#6": -0.46, "C#1–O#3": -0.74, "C#1–O#5": -0.46}, "direction_of_C#2's_move": "70° from the c axis", "isotopes_in_r²SCAN": [{"change": "¹³C in place of ¹²C at C#2 and C#1", "wavenumber_cm⁻¹": 1858, "shift_cm⁻¹": -71.7}], "by_method_cm⁻¹": {"r²SCAN": 1930, "HSE06": 1963, "PBEsol": 1893, "RPBE": 1898}, "methods'_range_as_%_of_their_mean": 3.6}, {"r²SCAN_wavenumber_cm⁻¹": 1471, "degeneracy": 1, "lies": "68% above the host's phonon bands", "motion": "It's shared by C#1 and C#2.", "shares_of_its_kinetic_energy": {"C#1": 0.28, "C#2": 0.28, "O#3": 0.21, "O#4": 0.21}, "moves_for_a_longest_of_1": {"C#1": "-0.40 0.16 0.90", "C#2": "-0.40 0.16 0.90", "O#3": "0.40 -0.08 -0.63", "O#4": "0.40 -0.08 -0.63", "O#5": "0.00 -0.02 -0.09", "O#6": "0.00 -0.02 -0.09"}, "changes_of_bonds_with_those_moves": {"C#2–O#4": 1.73, "C#2–O#6": -0.55, "C#1–O#3": -1.73, "C#1–O#5": 0.55}, "direction_of_C#2's_move": "26° from the c axis", "isotopes_in_r²SCAN": [{"change": "¹³C in place of ¹²C at C#2 and C#1", "wavenumber_cm⁻¹": 1439, "shift_cm⁻¹": -31.8}], "by_method_cm⁻¹": {"r²SCAN": 1471, "HSE06": 1498, "PBEsol": 1468, "RPBE": 1462}, "methods'_range_as_%_of_their_mean": 2.4}, {"r²SCAN_wavenumber_cm⁻¹": 1352, "degeneracy": 1, "lies": "54% above the host's phonon bands", "motion": "It's shared by C#1 and C#2.", "shares_of_its_kinetic_energy": {"C#1": 0.33, "C#2": 0.33, "O#3": 0.16, "O#4": 0.16}, "moves_for_a_longest_of_1": {"C#1": "-0.29 -0.51 -0.81", "C#2": "0.30 0.51 0.81", "O#3": "-0.24 0.13 0.54", "O#4": "0.24 -0.13 -0.53", "O#5": "0.05 0.05 0.08", "O#6": "-0.05 -0.05 -0.08"}, "changes_of_bonds_with_those_moves": {"C#1–C#2": 0.58, "C#2–O#4": 1.34, "C#2–O#6": -1.06, "C#1–O#3": 1.35, "C#1–O#5": -1.07}, "direction_of_C#1's_move": "36° from the c axis", "isotopes_in_r²SCAN": [{"change": "¹³C in place of ¹²C at C#2 and C#1", "wavenumber_cm⁻¹": 1318, "shift_cm⁻¹": -34.1}], "by_method_cm⁻¹": {"r²SCAN": 1352, "HSE06": 1395, "PBEsol": 1353, "RPBE": 1341}, "methods'_range_as_%_of_their_mean": 4.0}, {"r²SCAN_wavenumber_cm⁻¹": 1034, "degeneracy": 1, "lies": "18% above the host's phonon bands", "motion": "It's shared by C#1 and C#2.", "shares_of_its_kinetic_energy": {"C#1": 0.29, "C#2": 0.29, "O#5": 0.14, "O#6": 0.14, "O#3": 0.04, "O#4": 0.04}, "moves_for_a_longest_of_1": {"C#1": "0.75 0.52 0.42", "C#2": "0.75 0.52 0.41", "O#3": "-0.28 -0.08 0.08", "O#4": "-0.28 -0.08 0.08", "O#5": "-0.42 -0.32 -0.31", "O#6": "-0.42 -0.32 -0.31", "Al#7": "0.07 0.02 -0.01", "Al#8": "0.07 0.02 -0.01"}, "changes_of_bonds_with_those_moves": {"C#2–O#6": -1.54, "C#1–O#5": 1.54}, "direction_of_C#1's_move": "65° from the c axis", "isotopes_in_r²SCAN": [{"change": "¹³C in place of ¹²C at C#2 and C#1", "wavenumber_cm⁻¹": 1011, "shift_cm⁻¹": -23.0}]}, {"r²SCAN_wavenumber_cm⁻¹": 1019, "degeneracy": 1, "lies": "16% above the host's phonon bands", "shares_of_its_kinetic_energy": {"O#4": 0.27, "O#3": 0.27, "C#2": 0.12, "C#1": 0.12, "Al#8": 0.07, "Al#7": 0.07, "O#6": 0.03, "O#5": 0.03}, "moves_for_a_longest_of_1": {"C#1": "-0.10 0.22 0.74", "C#2": "0.09 -0.23 -0.74", "O#3": "-0.77 -0.02 0.63", "O#4": "0.77 0.02 -0.63", "O#5": "-0.14 -0.14 -0.26", "O#6": "0.14 0.14 0.27", "Al#7": "0.34 0.00 -0.17", "Al#8": "-0.34 0.00 0.17"}, "changes_of_bonds_with_those_moves": {"C#1–C#2": 0.31, "C#2–O#6": 0.89, "C#1–O#5": 0.88}, "isotopes_in_r²SCAN": [{"change": "¹³C in place of ¹²C at C#2 and C#1", "wavenumber_cm⁻¹": 1008, "shift_cm⁻¹": -10.6}]}], "light_atoms_in_r²SCAN": [{"atom": "C#2", "neighbours_Å": {"C#1": 1.306, "O#4": 1.309, "O#6": 1.417}, "principal_axes": [{"axis": "-0.86 -0.26 0.45", "force_constant_eV/Å²": 99.7, "own_wavenumber_cm⁻¹": 1503, "quartiles_cm⁻¹": [780, 1470, 1930]}, {"axis": "0.29 0.49 0.83", "force_constant_eV/Å²": 56.8, "own_wavenumber_cm⁻¹": 1135, "quartiles_cm⁻¹": [1020, 1030, 1350]}, {"axis": "-0.43 0.83 -0.34", "force_constant_eV/Å²": 12.0, "own_wavenumber_cm⁻¹": 522, "quartiles_cm⁻¹": [420, 520, 600]}]}, {"atom": "C#1", "neighbours_Å": {"C#2": 1.306, "O#3": 1.309, "O#5": 1.417}, "principal_axes": [{"axis": "-0.86 -0.26 0.45", "force_constant_eV/Å²": 99.7, "own_wavenumber_cm⁻¹": 1503, "quartiles_cm⁻¹": [780, 1470, 1930]}, {"axis": "0.28 0.49 0.83", "force_constant_eV/Å²": 56.8, "own_wavenumber_cm⁻¹": 1135, "quartiles_cm⁻¹": [1020, 1030, 1350]}, {"axis": "-0.43 0.83 -0.34", "force_constant_eV/Å²": 12.0, "own_wavenumber_cm⁻¹": 522, "quartiles_cm⁻¹": [420, 520, 600]}]}], "bonds_by_method_Å": {"C#1–C#2": {"r²SCAN": 1.306, "HSE06": 1.303, "PBEsol": 1.314, "RPBE": 1.312}}, "host_crystal": {"primitive_cell_Å": ["-4.7596 0.0000 0.0000", "2.3798 -4.1219 0.0000", "-2.3798 1.3740 4.3321"], "supercell_matrices": {"80 sites": [[-2, -2, 0], [-2, 0, 0], [0, 0, -2]]}}, "run_times": ["r²SCAN relaxation, force constants and local modes, in VASP, in the small cell (80 atoms): 3,058 s on 16 vCPUs (Intel Xeon).", "HSE06 relaxation and displacements, in VASP, in the small cell (80 atoms): 2,171 s on 16 vCPUs (AMD EPYC).", "PBEsol relaxation and displacements, in VASP, in the small cell (80 atoms): 725 s on 16 vCPUs (AMD EPYC).", "RPBE relaxation and displacements, in VASP, in the small cell (80 atoms): 359 s on 16 vCPUs (Intel Xeon).", "r²SCAN single point at another spin, in VASP, in the small cell (80 atoms): 110 s on 16 vCPUs (Intel Xeon)."]}